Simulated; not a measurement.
{"formula": "WRh6Zn5", "space_group": "Cmmm", "property": "plasma frequency and Fermi velocity", "method": {"name": "r²SCAN", "program": "The DFT code and BoltzTraP2 26.3.1", "known_error": "In our tests on 28 metals, its plasma frequencies missed the measured ones by 13% in the median and were mostly too high, most of all in the magnets Fe and FeSn, at 1.7 and 2.6 times the measured."}, "notes": ["BoltzTraP2 interpolated the bands from 1463 irreducible k-points. The sums over the Fermi surface are at 300 K, without spin–orbit coupling. The plasma frequency is Drude's, unscreened. All electrons are taken to have one mean free path λ, which isn't calculated. Correlations that make electrons heavier are left out."], "values": {"plasma_frequency_eV": 3.43, "rms_fermi_velocity_1e5_m_per_s": 4.11, "resistivity_times_mean_free_path_1e-16_ohm_m2": 19.7, "lowest_plasma_frequency_eV": 3.1, "highest_plasma_frequency_eV": 3.79, "resistivity_times_mean_free_path_along_best_axis_1e-16_ohm_m2": 17.5, "resistivity_times_mean_free_path_along_worst_axis_1e-16_ohm_m2": 21.2}, "structure": {"cell": {"a": 4.265, "b": 12.739, "c": 6.002}, "sites": [["W", "2a", 0, 0, 0], ["Rh", "4l", 0, 0.5, 0.2483], ["Rh", "8n", 0, 0.1641, 0.2504], ["Zn", "2d", 0, 0, 0.5], ["Zn", "4i", 0, 0.3305, 0], ["Zn", "4j", 0, 0.333, 0.5]], "relaxed_in": "r²SCAN", "starting_structure": "a guess, made by putting other elements into another crystal's structure, and relaxing or resizing it with learned potentials"}, "ground_state": {"method": "r²SCAN", "program": "dft", "energy_above_hull_meV_per_atom": 0, "magnetic_order": "none"}, "notes_on_the_results": {"notes": ["The plasma frequency is 3.79 eV along a, 3.35 along c and 3.10 along b, with a root mean square of 3.43. On their own k-mesh, these sums have 0.36 states per eV and atom at the Fermi level.", "The resistivity times λ is 17.5 × 10⁻¹⁶ Ω m² along a, 20.9 along c and 21.2 along b, with a harmonic mean of 19.7."]}, "run_times": {"this_property": ["r²SCAN single point with band energies, 8 runs (12 atoms, 270 k-points): from 10 s (bands at 88 k-points) to 25 s (bands at 732 k-points) on 16 vCPUs (AMD EPYC), summing to 2.8 min.", "BoltzTraP2, band interpolation and Boltzmann transport, 4 runs (12 atoms): from 5 s (5 bands, 88 irreducible k-points) to 12 s (6 bands, 1,463 irreducible k-points) on 4 vCPUs (AMD EPYC), summing to 27 s.", "Together these used 47 vCPU-minutes."]}}